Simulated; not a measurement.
{"formula": "FrVP2S7", "space_group": "C2", "property": "altermagnetism and spin splitting", "method": {"name": "r²SCAN+rVV10", "program": "dft", "known_error": "Its classing of a given order agreed with a second analysis for all 137 antiferromagnets in our tests, so it is as sure as the calculated order and structure."}, "notes": ["In the calculated order, spins are opposed in all of the V–V pairs at 6.43 Å and in none at 6.84 Å. The real crystal's pattern can be another.", "The values leave out spin–orbit coupling.", "The remaining notes are on the crystal's structure and ground state.", "Nearly all the compounds of Fr from which the hull is built are copies of like elements' compounds, so a missing competing phase is likelier than usual.", "Without a U, the gap in r²SCAN+rVV10 of a compound with moments on an open d shell can be several times too narrow.", "r²SCAN+rVV10 can choose the wrong magnetic order, or give one to a crystal that really has none."], "values": {"is_altermagnet": false, "largest_spin_moment_within_a_sphere_μB": 1.69}, "structure": {"cell": {"a": 8.63, "b": 9.533, "c": 6.839, "beta": 97.97}, "sites": [["Fr", "2a", 0, 0, 0], ["V", "2b", 0, 0.3954, 0.5], ["P", "4c", 0.1968, 0.7532, 0.5808], ["S", "2b", 0, 0.8895, 0.5], ["S", "4c", 0.1276, 0.581, 0.7155], ["S", "4c", 0.1585, 0.3699, 0.2273], ["S", "4c", 0.1924, 0.2325, 0.6612]], "relaxed_in": "r²SCAN+rVV10", "starting_structure": "a guess, made by putting other elements into another crystal's structure, with its cell estimated from like compounds, by learned potentials and a fit to DFT's volumes"}, "ground_state": {"method": "r²SCAN+rVV10", "program": "dft", "energy_above_hull_meV_per_atom": 0, "magnetic_order": "antiferromagnetic"}, "notes_on_the_results": {"notes": ["It isn't an altermagnet, since a translation takes one spin's atoms to the other's, which makes the two spins' bands the same at every k-point. None of the orders that were searched is one."]}}